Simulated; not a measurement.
{"formula": "KAl3Ge2O9", "space_group": "P6_3/mmc", "property": "effective masses", "method": {"name": "r²SCAN without spin–orbit coupling or phonons, as the bare bands' conductivity masses, averaged over each edge's carriers at 300 K", "program": "The DFT code and BoltzTraP2 26.3.1", "known_error": "We have no test on bands as narrow as its holes', whose masses depend strongly on the functional, and whose real carriers often hop as small polarons, while in our tests the electrons' masses of 12 semiconductors were 8% off HSE06's."}, "notes": ["A carrier's mass is the harmonic mean over directions.", "The distance to the next band is the least at one k-point, among the states within 0.1 eV of the edge.", "The remaining notes are on the crystal's structure and ground state.", "The gap in r²SCAN is typically 20 to 30% too narrow, by our tests."], "structure": {"cell": {"a": 5.635, "c": 13.649}, "sites": [["K", "2c", "1/3", "2/3", 0.25], ["Al", "6g", 0.5, 0, 0], ["Ge", "4e", 0, 0, 0.1221], ["O", "2b", 0, 0, 0.25], ["O", "4f", "1/3", "2/3", 0.5609], ["O", "12k", 0.1699, 0.3398, 0.0812]], "relaxed_in": "r²SCAN", "starting_structure": "a guess, made by putting other elements into another crystal's structure, and relaxing or resizing it with learned potentials"}, "values": {"electron_mass_mₑ": 0.47, "electron_masses_by_direction_mₑ": {"in the ab plane": 0.49, "along c": 0.45}, "electron_density_of_states_mass_mₑ": 0.47, "effective_density_of_conduction_states_at_300_K_per_cm3": 8e+18, "conduction_bottom_at": "Γ", "distance_to_the_next_conduction_band_eV": 0.79, "hole_mass_mₑ": 5.5, "hole_masses_by_direction_mₑ": {"in the ab plane": 4.5, "along c": 10}, "hole_density_of_states_mass_mₑ": 15, "effective_density_of_valence_states_at_300_K_per_cm3": 1.5e+21, "valence_top_at": "H", "distance_to_the_next_valence_band_eV": 0.0}, "ground_state": {"method": "r²SCAN", "program": "dft", "energy_above_hull_meV_per_atom": 0, "magnetic_order": "none"}, "notes_on_the_results": {"notes": ["Two bands meet at the valence top, to within 5 meV."]}, "run_times": {"this_property": ["r²SCAN single point with band energies, 6 runs (30 atoms, 32 k-points): from 9 s (bands at 20 k-points) to 69 s (bands at 320 k-points) on 16 vCPUs (Intel Xeon), summing to 3.1 min.", "r²SCAN single point with band energies (30 atoms, 32 k-points, bands at 1 k-point): 20 s on 4 vCPUs (Intel Xeon).", "BoltzTraP2, band interpolation and Boltzmann transport (30 atoms, 12 bands, 303 irreducible k-points): 14 s on 4 vCPUs (Intel Xeon).", "Together these used 51 vCPU-minutes."]}}